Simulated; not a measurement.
{"series": "Wet etching by OH⁻, with 2 further water molecules: Si–CH₃, with OH or F on the centre", "what_changes": "the number of F groups on the centre", "about": "These values are gathered from the members' own records, and the series may have further members that aren't given here. A pair of members is compared in the methods that have both. The methods disagree on it if two put it in opposite orders, each by more than any stated margin, and it's otherwise too close to tell if one is within that margin. Signs are counted likewise. A percentage is null where the mean size is within the margin. Agreement between methods doesn't show that they're right.", "quantities": [{"quantity": "the free-energy barrier at 25 °C, in kJ/mol, as the largest rise from the separate reactants, their complex or an intermediate", "methods_and_checks": ["Each cluster is a free molecule, whose name gives the bond that breaks after a dash, or as atoms 1 and 2 of its SMILES, and one step's rate isn't a film's etch rate. The functionals' values are def2-TZVPD single points by PySCF 2.15.1, in SMD water unless another continuum is named, on B3LYP-D4's structures, which a learned potential proposed, and with B3LYP-D4's vibrations. Any CCSD(T) is Psi4 1.11's DLPNO, with MP2's correction to the basis limit and ωB97M-V's solvation. The separate reactants are the cluster alone, and the etchant with its waters, each at 1 mol/L but for water, which is pure. Every method's barrier is along the path whose top is the lowest found by ωB97M-V, though it may start from a minimum beside that path, and every method's highest free energy is on that same path, which needn't be the lowest by the other methods. These calculations missed their check against measurements. ωB97M-V's barriers are 13 kJ/mol (17%) off on average for molecules in water, and order 49 of 53 clearly different pairs rightly, but its differences are about as far off as the measured ones are large. Against films' etch rates it's 27 kJ/mol (30%) off for Si, Ge and their compounds, and 44 (54%) too low for metals' oxides. It orders only 24 of 35 clear pairs of films rightly, and wrongly makes nitride faster than silica in dilute HF, and Ge slower than Si in H₂O₂.", "Water's own path also runs in such a bath, so a barrier above water's doesn't mean that this etchant slows the step."], "members": [{"member": "Si(OH)₃–CH₃", "note": "Associative. Its record lists a doubt.", "ωB97M-V": 122.5, "PBE0-D3(BJ)": 126.9, "r²SCAN-D4": 126.9, "LC-ωPBE-D3(BJ)": 133.8, "CCSD(T)": 123.3, "ωB97M-V in C-PCM": 116.4}, {"member": "SiF₃–CH₃", "note": "Associative.", "ωB97M-V": 141.8, "PBE0-D3(BJ)": 138.4, "r²SCAN-D4": 127.9, "LC-ωPBE-D3(BJ)": 140.1, "CCSD(T)": 150.5, "ωB97M-V in C-PCM": 142.3}], "agreement": {"margin": 4.0, "all methods": {"on_each_member's_sign": {"agree": 2, "disagree": 0}, "on_each_pair's_order": {"agree": 0, "disagree": 0, "too_close_to_tell": 1}}, "PBE0-D3(BJ) against ωB97M-V": {"on_each_member's_sign": {"agree": 2, "disagree": 0}, "on_each_pair's_order": {"agree": 1, "disagree": 0}, "mean_difference": 0.5, "mean_absolute_difference_as_percent_of_the_mean_size": 3.0, "mean_absolute_difference_in_changes_between_members_as_percent_of_their_mean_size": 40.4}, "r²SCAN-D4 against ωB97M-V": {"on_each_member's_sign": {"agree": 2, "disagree": 0}, "on_each_pair's_order": {"agree": 0, "disagree": 0, "too_close_to_tell": 1}, "mean_difference": -4.75, "mean_absolute_difference_as_percent_of_the_mean_size": 6.9, "mean_absolute_difference_in_changes_between_members_as_percent_of_their_mean_size": 94.8}, "LC-ωPBE-D3(BJ) against ωB97M-V": {"on_each_member's_sign": {"agree": 2, "disagree": 0}, "on_each_pair's_order": {"agree": 1, "disagree": 0}, "mean_difference": 4.8, "mean_absolute_difference_as_percent_of_the_mean_size": 4.9, "mean_absolute_difference_in_changes_between_members_as_percent_of_their_mean_size": 67.4}, "CCSD(T) against ωB97M-V": {"on_each_member's_sign": {"agree": 2, "disagree": 0}, "on_each_pair's_order": {"agree": 1, "disagree": 0}, "mean_difference": 4.75, "mean_absolute_difference_as_percent_of_the_mean_size": 3.6, "mean_absolute_difference_in_changes_between_members_as_percent_of_their_mean_size": 40.9}, "ωB97M-V in C-PCM against ωB97M-V": {"on_each_member's_sign": {"agree": 2, "disagree": 0}, "on_each_pair's_order": {"agree": 1, "disagree": 0}, "mean_difference": -2.8, "mean_absolute_difference_as_percent_of_the_mean_size": 2.5, "mean_absolute_difference_in_changes_between_members_as_percent_of_their_mean_size": 34.2}}}, {"quantity": "the path's highest free energy above the separate reactants at 25 °C, in kJ/mol", "methods_and_checks": ["Each cluster is a free molecule, whose name gives the bond that breaks after a dash, or as atoms 1 and 2 of its SMILES, and one step's rate isn't a film's etch rate. The functionals' values are def2-TZVPD single points by PySCF 2.15.1, in SMD water unless another continuum is named, on B3LYP-D4's structures, which a learned potential proposed, and with B3LYP-D4's vibrations. Any CCSD(T) is Psi4 1.11's DLPNO, with MP2's correction to the basis limit and ωB97M-V's solvation. The separate reactants are the cluster alone, and the etchant with its waters, each at 1 mol/L but for water, which is pure. Every method's barrier is along the path whose top is the lowest found by ωB97M-V, though it may start from a minimum beside that path, and every method's highest free energy is on that same path, which needn't be the lowest by the other methods. These calculations missed their check against measurements. ωB97M-V's barriers are 13 kJ/mol (17%) off on average for molecules in water, and order 49 of 53 clearly different pairs rightly, but its differences are about as far off as the measured ones are large. Against films' etch rates it's 27 kJ/mol (30%) off for Si, Ge and their compounds, and 44 (54%) too low for metals' oxides. It orders only 24 of 35 clear pairs of films rightly, and wrongly makes nitride faster than silica in dilute HF, and Ge slower than Si in H₂O₂.", "Water's own path also runs in such a bath, so a barrier above water's doesn't mean that this etchant slows the step."], "members": [{"member": "Si(OH)₃–CH₃", "ωB97M-V": 113.4, "PBE0-D3(BJ)": 117.3, "r²SCAN-D4": 113.0, "LC-ωPBE-D3(BJ)": 130.2, "CCSD(T)": 113.8, "ωB97M-V in C-PCM": 100.1}, {"member": "SiF₃–CH₃", "ωB97M-V": 83.6, "PBE0-D3(BJ)": 88.6, "r²SCAN-D4": 75.5, "LC-ωPBE-D3(BJ)": 85.7, "CCSD(T)": 94.4, "ωB97M-V in C-PCM": 73.8}], "agreement": {"margin": 4.0, "all methods": {"on_each_member's_sign": {"agree": 2, "disagree": 0}, "on_each_pair's_order": {"agree": 1, "disagree": 0}}, "PBE0-D3(BJ) against ωB97M-V": {"on_each_member's_sign": {"agree": 2, "disagree": 0}, "on_each_pair's_order": {"agree": 1, "disagree": 0}, "mean_difference": 4.45, "mean_absolute_difference_as_percent_of_the_mean_size": 4.5, "mean_absolute_difference_in_changes_between_members_as_percent_of_their_mean_size": 3.7}, "r²SCAN-D4 against ωB97M-V": {"on_each_member's_sign": {"agree": 2, "disagree": 0}, "on_each_pair's_order": {"agree": 1, "disagree": 0}, "mean_difference": -4.25, "mean_absolute_difference_as_percent_of_the_mean_size": 4.3, "mean_absolute_difference_in_changes_between_members_as_percent_of_their_mean_size": 25.8}, "LC-ωPBE-D3(BJ) against ωB97M-V": {"on_each_member's_sign": {"agree": 2, "disagree": 0}, "on_each_pair's_order": {"agree": 1, "disagree": 0}, "mean_difference": 9.45, "mean_absolute_difference_as_percent_of_the_mean_size": 9.6, "mean_absolute_difference_in_changes_between_members_as_percent_of_their_mean_size": 49.3}, "CCSD(T) against ωB97M-V": {"on_each_member's_sign": {"agree": 2, "disagree": 0}, "on_each_pair's_order": {"agree": 1, "disagree": 0}, "mean_difference": 5.6, "mean_absolute_difference_as_percent_of_the_mean_size": 5.7, "mean_absolute_difference_in_changes_between_members_as_percent_of_their_mean_size": 34.9}, "ωB97M-V in C-PCM against ωB97M-V": {"on_each_member's_sign": {"agree": 2, "disagree": 0}, "on_each_pair's_order": {"agree": 1, "disagree": 0}, "mean_difference": -11.6, "mean_absolute_difference_as_percent_of_the_mean_size": 11.7, "mean_absolute_difference_in_changes_between_members_as_percent_of_their_mean_size": 11.7}}}]}